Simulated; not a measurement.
{"formula": "La3CoC4", "space_group": "C2/m", "property": "plasma frequency and Fermi velocity", "method": {"name": "r²SCAN", "program": "The DFT code and BoltzTraP2 26.3.1", "known_error": "In our tests on 28 metals, its plasma frequencies missed the measured ones by 13% in the median and were mostly too high, most of all in the magnets Fe and FeSn, at 1.7 and 2.6 times the measured."}, "notes": ["BoltzTraP2 interpolated the bands from 3349 irreducible k-points. The sums over the Fermi surface are at 300 K, without spin–orbit coupling. The plasma frequency is Drude's, unscreened. All electrons are taken to have one mean free path λ, which isn't calculated. Correlations that make electrons heavier are left out."], "values": {"plasma_frequency_eV": 2.03, "rms_fermi_velocity_1e5_m_per_s": 3.93, "resistivity_times_mean_free_path_1e-16_ohm_m2": 50.5, "lowest_plasma_frequency_eV": 1.49, "highest_plasma_frequency_eV": 2.66, "resistivity_times_mean_free_path_along_best_axis_1e-16_ohm_m2": 30.9, "resistivity_times_mean_free_path_along_worst_axis_1e-16_ohm_m2": 83.8}, "structure": {"cell": {"a": 16.515, "b": 3.831, "c": 4.35, "beta": 98.33}, "sites": [["La", "2a", 0, 0, 0], ["La", "4i", 0.1752, 0, 0.7175], ["Co", "2d", 0, 0.5, 0.5], ["C", "4i", 0.3346, 0, 0.7725], ["C", "4i", 0.4049, 0, 0.6549]], "relaxed_in": "r²SCAN", "starting_structure": "a guess, made by putting other elements into a known structure and scaling its cell"}, "ground_state": {"method": "r²SCAN", "program": "dft", "energy_above_hull_meV_per_atom": 0, "magnetic_order": "none"}, "notes_on_the_results": {"notes": ["The plasma frequency is 2.66 eV at 15° from a, 1.73 at 15° from the normal to the ab plane and 1.49 along b, with a root mean square of 2.03. On their own k-mesh, these sums have 0.17 states per eV and atom at the Fermi level.", "The resistivity times λ is 30.9 × 10⁻¹⁶ Ω m² at 18° from a, 66.0 at 18° from the normal to the ab plane and 83.8 along b, with a harmonic mean of 50.5."]}, "run_times": {"this_property": ["r²SCAN single point with band energies, 8 runs (8 atoms, 320 k-points): from 10 s (bands at 320 k-points) to 20 s (bands at 1,675 k-points) on 16 vCPUs, summing to 2.2 min.", "BoltzTraP2, band interpolation and Boltzmann transport, 3 runs (8 atoms, 4 bands): from 3 s (164 irreducible k-points) to 6 s (1,214 irreducible k-points) on 4 vCPUs (AMD EPYC), summing to 13 s.", "BoltzTraP2, band interpolation and Boltzmann transport (8 atoms, 4 bands, 3,349 irreducible k-points): 36 s on 32 vCPUs (AMD EPYC).", "Together these used 55 vCPU-minutes."]}}